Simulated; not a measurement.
{"reaction": "RhCl(PF3)2 + SiH3 → Rh(PF3)2 + SiH3Cl", "what": "Abstraction in the gas: SiH3 takes Cl from Rh.", "about": "One reaction of two uncharged molecules in the gas. The first is a precursor for atomic layer or chemical vapour deposition, a fragment of one or the product of its earlier exchanges, and the other a co-reactant, etchant, by-product or radical that it may meet. Such reactions run where doses overlap, and are only analogues of those on a surface. The reaction was listed by rule, so the same pair may react faster in another way, and its molecules may never have been made. Each is taken as a monomer, though some, such as BH3 and many of Al's, dimerise. Formulas show which atoms are joined, and no multiple bonds.", "method": {"program": "PySCF 2.15.1, in Gaussian basis sets with density fitting. Elements beyond Kr have scalar-relativistic core potentials, and lighter ones no relativity.", "search": "The learned potential OrbMol-v2 searched each molecule's shapes, conformers and spins. It sought the path from random guesses with the bonds half made, and by drawing the free molecules together, and followed each saddle down on both sides. Isomers of one complex are taken to interconvert freely.", "structures": "The lowest few forms of each molecule and the lowest path's saddles were relaxed in ωB97X-D3(BJ), in def2-TZVP with def2-SVP on C and H. So were that path's intermediates, and the reactants' complex and the deepest one where the potential binds them by over 34 kJ/mol, in one whole spin. That functional also gave the harmonic vibrations (by finite differences), the dipoles, the Mayer bond orders and the Hirshfeld charges, whose free atoms are spherical, spin-restricted Hartree–Fock ones.", "energies": "Single points on those structures in def2-TZVPD, with no counterpoise correction. ωB97M-V is the main method, and each molecule has the spin that is lowest in it. Open shells are unrestricted, and so is a singlet saddle, pair's complex or molecule with a partly filled d shell, where ωB97X-D3(BJ) finds that lower. Those states were tested for stability only in that functional, from which the others start. The d⁰ molecules of Cr, Ru and Os were tested too, unless a doubt says otherwise, but are taken as open shells only where all four functionals prefer that by 8 kJ/mol or more, since exact exchange favours it. Other singlet molecules are restricted and untested. r²SCAN has no exact exchange, and usually puts barriers too low. Spin–orbit coupling is left out, but for the levels of free O, OH and halogen atoms, which are from separate first-order PBE0 runs in our DFT code.", "CCSD(T)": "On restricted Hartree–Fock orbitals with a frozen core, in def2-TZVPP, plus MP2's change on going to def2-QZVPP. It isn't extrapolated to a complete basis. Transition metals' outer s and p shells, and the d shells of Ga to Br and In to I, are correlated in these valence bases with no counterpoise correction, which overbinds their saddles and complexes (by up to 26 kJ/mol, or 39%, in a few tests in MP2).", "thermal_terms": "Ideal gases at 1 bar, of rigid rotors with unscaled harmonic vibrations, each in one conformer. The entropy of modes under about 100 cm⁻¹ is damped by Grimme's formula. All the methods share these terms.", "rates": "Transition-state theory from the free reactants over each saddle, with Eckart's tunnelling. That is in series with their meeting, as hard spheres 5 Å across, and with the products' parting, by detailed balance with such a meeting (or for a single product, with its falling apart at kT/h). They're forward rates, in the limit of high pressure, with any complex in a steady state. An error of 10 kJ/mol changes one eightfold at 300 °C. The shared entropies' error can be tenfold too, and isn't in the spread."}, "known_errors": ["Against measurements on small molecules, ωB97M-V missed three of our five marks. Its reaction enthalpies are off by 7 kJ/mol on average (8%) in 27 cases with no transition metal, which passed, and by 20 (24%) in 14 with one, which missed. Its 16 rates of abstraction are off threefold on average, which passed. Its 12 other rates are off twentyfold, and their changes between like cases by 106%, which missed. The worst are its only two of transition metals: Ti(NMe2)4 with NH3 is ten million times too slow, for no known reason, and Fe(CO)4 with H2, which changes spin, 20,000 times too fast. Its 20 activation energies are off by 7 kJ/mol (42%), which missed. In that order CCSD(T), which lacks that Ti case, is off by 6%, 16%, elevenfold, eightfold and 21%. Four more cases have no calculated rate. Nearly all the rates are of silanes and germanes, and none is of Mo, W, Ru, Rh or Ir, nor of an exchange between centres, a silylation, an addition to an oxo or a transfer of O.", "In 47 random cases with a rate, most of them small, a separate search from other random starts gave one over ten times higher in 1 (2%), by 300,000 times, and over ten times lower in 2.", "DFT refines only the potential's lowest saddle for a stage, unless that fails. "], "molecules": {"RhCl(PF3)2": {"spin": "singlet", "reacting_bonds": ["Rh–Cl 2.26 Å, order 0.86"], "charges_e": ["Rh +0.13"], "dipole_D": 2.99, "symmetry_number": 1}, "SiH3": {"spin": "doublet", "dipole_D": 0.01, "symmetry_number": 3}, "Rh(PF3)2": {"spin": "doublet", "charges_e": ["Rh +0.07"], "dipole_D": 3.05, "symmetry_number": 2}, "SiH3Cl": {"spin": "singlet", "reacting_bonds": ["Si–Cl 2.05 Å, order 1.13"], "charges_e": ["Si +0.34"], "dipole_D": 1.34, "symmetry_number": 3}}, "reaction_enthalpy_at_298_K_kJ_mol": {"ωB97M-V": -108.9, "PW6B95-D3(BJ)": -104.1, "PBE0-D3(BJ)": -93.7, "r²SCAN-D4": -70.7, "CCSD(T)": -84.8, "range": "38.2 kJ/mol, 41% of their mean size", "signs": "agree"}, "of_which_zero_point_kJ_mol": 6.4, "reaction_entropy_at_298_K_J_mol_K": 9.9, "ωB97M-V_reaction_free_energy_at_1_bar_kJ_mol": {"100 °C": -112.9, "200 °C": -114.3, "300 °C": -115.7, "400 °C": -117.2}, "paths": [{"whole_spin": "doublet", "tries": 336, "path": "The lowest found. A lower one may exist.", "stages": [{"saddle_between": "the reactants' complex and an intermediate with both the old and the new bonds, by descents in DFT", "imaginary_mode_cm-1": "142i", "enthalpy_over_the_free_reactants_at_298_K_kJ_mol": {"ωB97M-V": -157.3, "PW6B95-D3(BJ)": -157.0, "PBE0-D3(BJ)": -153.1, "r²SCAN-D4": -142.5, "range": "14.8 kJ/mol, 10% of their mean size", "signs": "agree"}, "of_which_zero_point_kJ_mol": 8.0, "entropy_at_298_K_J_mol_K": -148.0, "parting": ["Rh–Cl 2.38 Å, order 0.54"], "forming": ["Si–Cl 2.25 Å, order 0.72"], "other_bonds_between_the_two": ["Rh–Si 2.50 Å, order 0.56"], "charge_on_the_first_reactants_atoms_e": -0.02, "spin_on_them": 0.99, "structure_Å": "Rh 0.00 0.00 0.00; Cl 1.33 0.50 1.90; F -1.27 3.02 -0.12; P -1.19 1.62 -0.84; F -2.73 1.38 -0.97; F -0.92 2.13 -2.29; F -0.83 -3.10 -0.66; P -1.22 -1.59 -0.82; F -1.54 -1.62 -2.35; F -2.69 -1.69 -0.29; Si -0.82 -0.01 2.37; H -2.05 0.68 1.89; H -0.95 -1.49 2.45; H -0.66 0.49 3.75"}], "lowest_complexes_found": [{"what": "the reactants' complex", "enthalpy_over_the_free_reactants_at_298_K_kJ_mol": {"ωB97M-V": -185.5, "PW6B95-D3(BJ)": -180.3, "PBE0-D3(BJ)": -180.7, "r²SCAN-D4": -178.8, "range": "6.7 kJ/mol, 4% of their mean size", "signs": "agree"}, "entropy_at_298_K_J_mol_K": -144.4, "parting": ["Rh–Cl 2.28 Å, order 0.94"], "forming": ["Si–Cl 3.10 Å, order 0.07"], "other_bonds_between_the_two": ["Rh–Si 2.31 Å, order 0.97"], "charge_on_the_first_reactants_atoms_e": 0.02, "spin_on_them": 0.96}, {"what": "the products' complex", "enthalpy_over_the_free_reactants_at_298_K_kJ_mol": {"ωB97M-V": -188.7, "PW6B95-D3(BJ)": -181.4, "PBE0-D3(BJ)": -179.8, "r²SCAN-D4": -163.7, "range": "25.0 kJ/mol, 14% of their mean size", "signs": "agree"}, "entropy_at_298_K_J_mol_K": -136.8, "parting": ["Rh–Cl 3.89 Å, order 0.03"], "forming": ["Si–Cl 2.04 Å, order 1.18"], "other_bonds_between_the_two": ["Rh–Si 2.34 Å, order 0.62", "Rh–H 1.90 Å, order 0.22", "Rh–H 1.87 Å, order 0.27"], "charge_on_the_first_reactants_atoms_e": -0.12, "spin_on_them": 0.85}]}], "rates": {"°C": [100, 200, 300, 400], "log10_rate_constant_cm3_per_molecule_and_s": {"ωB97M-V": [-9.4, -9.3, -9.3, -9.3], "PW6B95-D3(BJ)": [-9.4, -9.3, -9.3, -9.3], "PBE0-D3(BJ)": [-9.4, -9.3, -9.3, -9.3], "r²SCAN-D4": [-9.4, -9.3, -9.3, -9.3], "range": [0.0, 0.0, 0.0, 0.0]}, "ωB97M-V_log10_chance_per_collision": [0.0, 0.0, 0.0, 0.0], "ωB97M-V_limited_at_300_°C_by": "the reactants' meeting, so this is only a ceiling, and the need to line up can make the real rate far lower", "ωB97M-V_tunnelling_factor_at_the_highest_saddle": [1.0, 1.0, 1.0, 1.0]}, "doubts": ["Some of these results are doubtful; see the notes after them."], "notes_on_the_results": {"doubts": ["In DFT the doublet path stops at an intermediate, and the rest of the way wasn't followed, so a higher saddle may have been missed.", "Its highest saddle lies below the free reactants in electronic energy, where transition-state theory overstates the rate. No barrier was sought on the way into the complex before it."]}, "run_times": ["search over shapes, conformers and spins, with the learned potential OrbMol-v2, 4 runs (4 to 10 atoms): 12 to 20 s each on 4 vCPUs (AMD EPYC, Intel Xeon).", "ωB97X-D3(BJ) relaxations and vibrations, and single points in four functionals, in PySCF, 2 runs (9 to 10 atoms): 1,145 to 1,721 s each on 16 vCPUs (AMD EPYC).", "ωB97X-D3(BJ) relaxations and vibrations, and single points in four functionals, in PySCF, 2 runs (4 to 5 atoms): 22 to 37 s each on 4 vCPUs (AMD EPYC).", "search for a reaction's path, with the learned potential OrbMol-v2, 2 runs (14 atoms): 318 to 532 s each on 16 vCPUs (AMD EPYC).", "ωB97X-D3(BJ) saddle search and vibrations, and single points in four functionals, in PySCF (14 atoms): 7,936 s on 16 vCPUs (Intel Xeon).", "ωB97X-D3(BJ) relaxation of a complex, its vibrations, and single points in four functionals, in PySCF, 2 runs (14 atoms): 2,900 to 3,045 s each on 16 vCPUs (AMD EPYC, Intel Xeon).", "CCSD(T) in a triple-zeta basis, and MP2 in that and a quadruple-zeta one, in PySCF, 2 runs (9 to 10 atoms): 4,893 to 11,362 s each on 32 vCPUs (AMD EPYC, Intel Xeon).", "CCSD(T) in a triple-zeta basis, and MP2 in that and a quadruple-zeta one, in PySCF, 2 runs (4 to 5 atoms): 16 to 24 s each on 4 vCPUs (AMD EPYC)."]}